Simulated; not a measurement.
{"material": "P4₁2₁2 Ti₅Si₄(001) on P-4m2 CdZnTe₂(100) [zincblende (110)]", "family": "metals on semiconductors and insulators", "design": {"substrate": "CdZnTe2", "film": "Ti5Si4", "fit": 1}, "method": "One abrupt interface between two stoichiometric slabs in vacuum, at 0 K, with the film strained to the substrate. Indices are on the axes of each space group's standard setting. Each crystal was relaxed beforehand in r²SCAN+rVV10 in VASP. The learned potential PET-MAD ranked its faces and endings, and with D3 chose the arrangement, and but for magnetic metals and some other magnets set the film's thinning and inner displacements and each slab's far face, which DFT holds as they are. r²SCAN+rVV10 in our DFT code (PAW, 480 eV, dipole correction) relaxed up to 6 Å on each side of the interface, and the same atoms of each slab alone, for up to three pairs of endings. The values are those of the pair with the highest work of separation less the cost of its two cuts, which is the potential's less what the bare slabs gain in DFT. Band edges are those of the unstrained bulk crystals in HSE06, plus any spin–orbit shift from r²SCAN in VASP, lined up by the atoms' potentials in each slab's middle, and followed to the interface along any field there.", "check_against_measurements": {"summary": "The barriers were compared with published measurements on 249 pairs, whatever face was measured and with a pair's two barriers related by its measured gap, and were 0.45 eV off for electrons and 0.53 for holes (root mean square), with the largest misses on wide gaps. Their differences between two substrates under one metal beat predicting none, though for electrons only narrowly without the gaps of over 5 eV, but those between two metals on one substrate didn't: they were 0.44 eV off against 0.38, though 70% of those measured at 0.2 eV or more had the right sign. The works were compared with those of 62 pairs, mostly from liquid drops on ceramics or glass and then raised by 28% (the median by which the solid metals' calculated surface energies exceed their liquids' measured surface tensions), and were 0.76 J/m² too high on average, most of all on nitrides, SiC and diamond, and their differences were worse than predicting none (1.04 against 0.54 J/m²). The dipole is unchecked. Where two metals' barriers were calculated to differ by 0.65 eV or more, the measured difference was typically a third of that, so a ranking of metals is the calculation's, and may not hold in real contacts. The 25 electron barriers that were calculated at 0.6 eV or less, with 1.5 eV or more for holes, were 0.5 eV too low on average. About a fifth of the library was added after this comparison: most of its magnets, ordered alloys and semimetals, every crystal of over 24 atoms, and those with Pr, Nd or a noble gas. Eleven electron barriers with those metals, seven of them Cr's, were then 0.77 eV off, or 0.43 without Cr on BN, which was 2.2 eV too low. Three more were stopped unfinished.", "properties": {"electron barrier": {"bar": "missed, with an error in a change of substrate of 0.63 eV, against a bar of 0.40 and 1.31 for predicting no change", "least_change_taken_as_resolved": "0.65 eV"}, "hole barrier": {"bar": "missed, with an error in a change of substrate of 0.80 eV, against a bar of 0.40 and 1.71 for predicting no change", "least_change_taken_as_resolved": "0.8 eV"}}, "failed": {"a barrier's change between two metals on one substrate": "an error of 0.44 eV, against a bar of 0.40 and 0.38 for predicting no change", "work of separation": "an error in a change of 1.04 J/m², against a bar of 0.45 and 0.54 for predicting no change"}}, "known_limit": "Against measurements of liquid metals on crystals with a gap, this method's works of separation did worse than predicting no change. They are those of ideal, clean faces, and can be many times the measured ones, above all on diamond, SiC and nitrides.", "warnings": ["Under this face, CdZnTe₂'s ordered cell has planes with unlike shares of Cd and Zn, where a random alloy's are alike. So its bare levels and the values belong to this ordering and ending, and needn't be the alloy's.", "CdZnTe₂ is a small ordered cell, which stands for a crystal whose mixed atoms are usually disordered. Its gap and band edges may differ from a random one's by a few tenths of an eV.", "Only those faces of Ti₅Si₄ that have small cells were tried, so it may have one of lower energy.", "Nothing tests how far the two crystals would react in time, or whether this interface could be grown. Other faces, endings or oxygen contents can give very different values."], "caution": "Some of these results are doubtful; see the notes after them.", "substrate": {"formula": "CdZnTe2", "space_group": "P-4m2", "lattice_lengths_A": [4.431, 4.431, 6.381], "face": "(100)", "cells_in_the_ending": 1, "outer_planes_before_relaxing": "ZnTe, CdTe at 2.2 Å", "on_the_relaxed_bare_face": "each element's outermost atom lies at a depth of 0.0 Å for Te, 0.8 Å for Zn and 2.3 Å for Cd", "hse06_gap_eV": 1.53, "r2scan_rvv10_gap_without_spin_orbit_coupling_eV": 1.36, "spin_orbit_coupling_included": true, "bare_ionisation_energy_eV": 5.42, "bare_electron_affinity_eV": 3.89}, "film": {"formula": "Ti5Si4", "space_group": "P4_12_12", "lattice_lengths_A": [6.679, 6.679, 12.144], "face": "(001)", "cells_in_the_ending": 1, "outer_planes_before_relaxing": "Ti, Ti at 0.4 Å, Si₂ at 0.9 Å, Ti₂ at 1.5 Å", "on_the_relaxed_bare_face": "each element's outermost atom lies at a depth of 0.0 Å for Ti and 0.4 Å for Si", "note": "The lattice lengths are the unstrained crystal's, and the bare levels the strained film's.", "bare_work_function_eV": 3.52}, "fit": "2 cells of Ti₅Si₄(001) on 3 of CdZnTe₂(100), with [100] along [001], in 84.8 Å² and 132 atoms; the film is strained by −0.5% and −4.5% in the plane and +1.3% along its normal", "values": {"electron_barrier_eV": 0.55, "hole_barrier_eV": 0.98, "work_of_separation_J_per_m2": 1.35, "shortest_distance_across_A": 2.36, "interface_dipole_eV": -0.92}, "standard_errors": {"electron_barrier_eV": 0.04, "hole_barrier_eV": 0.04, "interface_dipole_eV": 0.09, "shortest_distance_across_A": 0.08}, "definitions": {"electron_barrier_eV": "The substrate's conduction edge less the Fermi level.", "hole_barrier_eV": "The Fermi level less the substrate's valence edge.", "work_of_separation_J_per_m2": "The energy to part the interface into two relaxed slabs, with the film still strained.", "shortest_distance_across_A": "The shortest distance between an atom of the substrate and one of the film.", "interface_dipole_eV": "How far joining raises the film's levels against the substrate's, from where a common vacuum level puts them.", "standard_errors": "Rough allowances for tied endings, a field in a slab, charge in r²SCAN's bands or a semimetal's gap on the k-mesh. They aren't statistical, and leave out the method's own error."}, "search": ["the learned potential PET-MAD, with D3's dispersion, relaxed 96 placings of 6 pairs of endings, and has a work of separation of 1.58 J/m² for this one", "CdZnTe₂ ends, before relaxing and in one cell of its face, in ZnTe, CdTe at 2.2 Å", "Ti₅Si₄ ends, before relaxing and in one cell of its face, in Ti, Ti at 0.4 Å, Si₂ at 0.9 Å, Ti₂ at 1.5 Å", "CdZnTe₂'s indices are on its ordered cell's axes, and its (100) is the (110) face of its parent zincblende", "Ti₅Si₄ is chiral, and the search may have laid it in either hand"], "other_endings": ["in the same DFT with CdZnTe₂ ending in CdTe, ZnTe at 2.2 Å, which ranks 0.01 J/m² behind: electron barrier 0.47 eV, hole barrier 1.06 eV, dipole −0.73 eV and work of separation 1.34 J/m², with a bare ionisation energy of 5.32 eV for CdZnTe₂ and Si–Cd nearest across (its joined cell's furthest atom, of Cd, moved 1.50 Å; less sure, for a rearranged joined cell and the start of a reaction or of mixing)", "in the same DFT with Ti₅Si₄ ending in Si, Ti at 0.4 Å, Ti at 0.8 Å, Ti at 1.2 Å (the cut goes through a plane of Si₂, and leaves it partly filled, with Si), which ranks 0.16 J/m² behind: electron barrier 0.61 eV, hole barrier 0.92 eV, dipole −0.49 eV and work of separation 1.33 J/m², with a bare work function of 4.01 eV for Ti₅Si₄ and Si–Zn nearest across (its joined cell's furthest atom, of Zn, moved 2.16 Å; less sure, for a rearranged joined cell)", "another pair of endings ties with the first, in this ranking or in the potential's alone, so its values could have come first"], "bonding": "shortest distance across 2.36 Å (Si–Zn, the film's atom first); contacts within 1.17 times their covalent radii and 0.7 Å of both atoms' shortest: Si–Zn 4.7 per nm² at 2.36–2.55 Å, Ti–Zn 8.3 per nm² at 2.56–3.14 Å, Ti–Te 9.4 per nm² at 2.64–3.17 Å, Si–Te 1.2 per nm² at 2.90 Å", "structure": {"cell_A": [[0.0, 6.381, 0.0], [-13.292, 0.0, 0.0], [0.0, 0.0, 46.08]], "symbols": "Cd Te Zn Te Cd Te Zn Te Cd Te Zn Te Cd Te Zn Te Cd Te Zn Te Cd Te Zn Te Cd Te Zn Te Cd Te Zn Te Cd Te Zn Te Cd Te Zn Te Cd Te Zn Te Cd Te Zn Te Cd Te Zn Te Cd Te Zn Te Cd Te Zn Te Ti Si Si Ti Ti Si Si Ti Ti Ti Si Si Ti Ti Si Si Ti Ti Ti Si Si Ti Ti Si Si Ti Ti Ti Si Si Ti Ti Si Si Ti Ti Ti Si Si Ti Ti Si Si Ti Ti Ti Si Si Ti Ti Si Si Ti Ti Ti Si Si Ti Ti Si Si Ti Ti Ti Si Si Ti Ti Si Si Ti Ti", "substrate_atoms": 60, "positions_from_the_learned_potential_A": [[-8.86, 5.92, 7.23], [-6.65, 4.46, 6.51], [-6.65, 3.23, 8.82], [-8.86, 1.75, 8.88], [-8.86, 0.0, 11.08], [-6.65, 4.65, 11.08], [-6.65, 3.19, 13.3], [-8.86, 1.73, 13.3], [-8.86, 0.0, 15.51], [-6.65, 4.65, 15.51], [-6.65, 3.19, 17.73], [-8.86, 1.73, 17.73], [-8.86, 0.0, 19.94], [-6.65, 4.65, 19.94], [-6.72, 3.28, 22.24], [-8.86, 1.72, 22.19], [-8.74, 6.32, 24.35], [-6.67, 4.47, 24.65], [-6.55, 4.2, 27.98], [-9.05, 2.01, 26.42], [-4.43, 5.92, 7.23], [-2.22, 4.46, 6.51], [-2.22, 3.23, 8.82], [-4.43, 1.75, 8.88], [-4.43, 0.0, 11.08], [-2.22, 4.65, 11.08], [-2.22, 3.19, 13.3], [-4.43, 1.73, 13.3], [-4.43, 0.0, 15.51], [-2.22, 4.65, 15.51], [-2.22, 3.19, 17.73], [-4.43, 1.73, 17.73], [-4.43, 0.0, 19.94], [-2.22, 4.65, 19.94], [-2.2, 3.11, 22.06], [-4.49, 1.79, 22.09], [-4.6, 6.06, 23.88], [-2.16, 4.66, 24.2], [-2.11, 3.3, 26.41], [-3.83, 1.31, 26.08], [-0.0, 5.92, 7.23], [-11.08, 4.46, 6.51], [-11.08, 3.23, 8.82], [-0.0, 1.75, 8.88], [0.0, 0.0, 11.08], [-11.08, 4.65, 11.08], [-11.08, 3.19, 13.3], [0.0, 1.73, 13.3], [0.0, 0.0, 15.51], [-11.08, 4.65, 15.51], [-11.08, 3.19, 17.73], [0.0, 1.73, 17.73], [0.0, 0.0, 19.94], [-11.08, 4.65, 19.94], [-11.06, 3.19, 22.16], [-13.27, 1.73, 22.14], [-13.28, 0.04, 24.32], [-11.08, 4.74, 24.36], [-11.32, 4.63, 27.02], [-13.15, 1.84, 26.56], [-13.28, 4.18, 39.47], [-11.42, 5.95, 39.57], [-8.46, 2.42, 39.2], [-13.26, 0.95, 38.68], [-9.98, 4.2, 38.61], [-11.88, 2.85, 37.93], [-8.0, 5.51, 37.87], [-9.97, 0.97, 37.61], [-12.13, 5.26, 37.1], [-0.97, 3.19, 36.65], [-12.31, 1.26, 36.31], [-9.63, 5.11, 36.2], [-11.02, 3.24, 35.56], [-0.99, 0.04, 35.53], [-9.05, 1.9, 34.96], [-12.98, 4.47, 34.79], [-11.02, 6.36, 34.43], [-13.18, 2.07, 34.03], [-8.7, 4.18, 33.63], [-10.69, 2.26, 33.25], [-0.09, 6.06, 33.09], [-8.67, 1.01, 32.54], [-11.98, 4.15, 32.47], [-10.05, 5.49, 31.89], [-0.73, 2.9, 31.73], [-12.0, 0.99, 31.39], [-9.85, 3.08, 30.94], [-7.7, 5.24, 30.62], [-9.58, 0.69, 30.16], [-12.35, 3.28, 30.11], [-10.95, 5.16, 29.48], [-7.68, 2.0, 29.26], [-12.87, 0.07, 28.96], [-9.05, 3.93, 28.63], [-11.02, 1.91, 28.46], [-8.67, 6.24, 27.9], [-6.64, 4.18, 39.47], [-4.78, 5.95, 39.57], [-1.81, 2.42, 39.2], [-6.61, 0.95, 38.68], [-3.33, 4.2, 38.61], [-5.24, 2.85, 37.93], [-1.36, 5.51, 37.87], [-3.32, 0.97, 37.61], [-5.49, 5.26, 37.1], [-7.61, 3.19, 36.65], [-5.66, 1.26, 36.31], [-2.98, 5.11, 36.2], [-4.37, 3.24, 35.56], [-7.64, 0.04, 35.53], [-2.4, 1.9, 34.96], [-6.33, 4.47, 34.79], [-4.37, 6.36, 34.43], [-6.54, 2.07, 34.03], [-2.05, 4.18, 33.63], [-4.04, 2.26, 33.24], [-6.74, 6.06, 33.09], [-2.02, 1.01, 32.53], [-5.33, 4.17, 32.5], [-3.41, 5.5, 31.88], [-7.4, 2.91, 31.74], [-5.36, 0.99, 31.38], [-3.2, 3.11, 30.94], [-1.06, 5.19, 30.56], [-2.94, 0.71, 30.12], [-5.71, 3.29, 30.19], [-4.37, 5.19, 29.49], [-1.03, 2.03, 29.29], [-6.23, 0.16, 28.73], [-2.43, 4.02, 28.62], [-4.37, 2.03, 28.53], [-1.99, 6.35, 27.78]], "relaxed_positions_A": [[-8.86, 5.92, 7.23], [-6.65, 4.46, 6.51], [-6.65, 3.23, 8.82], [-8.86, 1.75, 8.88], [-8.86, 0.0, 11.08], [-6.65, 4.65, 11.08], [-6.65, 3.19, 13.3], [-8.86, 1.73, 13.3], [-8.86, 0.0, 15.51], [-6.65, 4.65, 15.51], [-6.65, 3.19, 17.73], [-8.86, 1.73, 17.73], [-8.86, 0.0, 19.94], [-6.65, 4.65, 19.94], [-6.72, 3.27, 22.23], [-8.86, 1.71, 22.19], [-8.73, 6.31, 24.37], [-6.67, 4.44, 24.62], [-6.56, 4.24, 28.1], [-9.02, 2.0, 26.46], [-4.43, 5.92, 7.23], [-2.22, 4.46, 6.51], [-2.22, 3.23, 8.82], [-4.43, 1.75, 8.88], [-4.43, 0.0, 11.08], [-2.22, 4.65, 11.08], [-2.22, 3.19, 13.3], [-4.43, 1.73, 13.3], [-4.43, 0.0, 15.51], [-2.22, 4.65, 15.51], [-2.22, 3.19, 17.73], [-4.43, 1.73, 17.73], [-4.43, 0.0, 19.94], [-2.22, 4.65, 19.94], [-2.17, 3.11, 22.09], [-4.48, 1.78, 22.08], [-4.59, 6.02, 23.85], [-2.15, 4.64, 24.22], [-2.19, 3.23, 26.44], [-3.9, 1.28, 26.06], [-0.0, 5.92, 7.23], [-11.08, 4.46, 6.51], [-11.08, 3.23, 8.82], [-0.0, 1.75, 8.88], [0.0, 0.0, 11.08], [-11.08, 4.65, 11.08], [-11.08, 3.19, 13.3], [0.0, 1.73, 13.3], [0.0, 0.0, 15.51], [-11.08, 4.65, 15.51], [-11.08, 3.19, 17.73], [0.0, 1.73, 17.73], [0.0, 0.0, 19.94], [-11.08, 4.65, 19.94], [-11.06, 3.19, 22.17], [-13.25, 1.72, 22.15], [-13.28, 0.03, 24.36], [-11.07, 4.73, 24.37], [-11.3, 4.46, 27.02], [-13.17, 1.83, 26.58], [-13.28, 4.21, 39.51], [-11.42, 5.98, 39.6], [-8.46, 2.44, 39.23], [-13.25, 0.97, 38.71], [-9.97, 4.23, 38.65], [-11.88, 2.88, 37.97], [-8.0, 5.53, 37.91], [-9.96, 1.0, 37.65], [-12.13, 5.29, 37.13], [-0.97, 3.22, 36.68], [-12.31, 1.28, 36.34], [-9.63, 5.13, 36.23], [-11.01, 3.27, 35.59], [-0.99, 0.07, 35.56], [-9.05, 1.92, 34.99], [-12.98, 4.5, 34.83], [-11.01, 6.39, 34.46], [-13.18, 2.1, 34.06], [-8.7, 4.21, 33.67], [-10.68, 2.28, 33.27], [-0.08, 6.09, 33.12], [-8.67, 1.02, 32.55], [-11.99, 4.17, 32.49], [-10.05, 5.49, 31.9], [-0.72, 2.93, 31.75], [-12.0, 1.02, 31.39], [-9.85, 3.1, 30.94], [-7.67, 5.27, 30.64], [-9.59, 0.69, 30.17], [-12.36, 3.29, 30.12], [-10.95, 5.15, 29.45], [-7.69, 2.0, 29.33], [-12.88, 0.04, 28.89], [-9.04, 3.93, 28.62], [-11.03, 1.9, 28.48], [-8.61, 6.24, 27.93], [-6.63, 4.21, 39.51], [-4.77, 5.98, 39.6], [-1.81, 2.44, 39.23], [-6.61, 0.97, 38.71], [-3.33, 4.23, 38.65], [-5.24, 2.88, 37.97], [-1.36, 5.53, 37.91], [-3.32, 1.0, 37.65], [-5.48, 5.29, 37.13], [-7.61, 3.22, 36.68], [-5.66, 1.28, 36.34], [-2.98, 5.13, 36.23], [-4.37, 3.27, 35.59], [-7.64, 0.07, 35.56], [-2.4, 1.92, 34.99], [-6.33, 4.5, 34.83], [-4.37, 6.39, 34.46], [-6.53, 2.1, 34.06], [-2.05, 4.21, 33.67], [-4.03, 2.29, 33.28], [-6.73, 6.1, 33.13], [-2.02, 1.04, 32.55], [-5.34, 4.2, 32.52], [-3.41, 5.52, 31.9], [-7.39, 2.94, 31.78], [-5.35, 1.01, 31.41], [-3.2, 3.13, 30.98], [-1.06, 5.24, 30.58], [-2.96, 0.71, 30.16], [-5.71, 3.28, 30.22], [-4.36, 5.19, 29.51], [-1.04, 2.0, 29.34], [-6.19, 0.2, 28.76], [-2.4, 4.02, 28.65], [-4.32, 2.08, 28.54], [-2.09, 6.38, 27.79]], "largest_force_eV_per_A": 0.025}, "notes_on_the_results": {"warnings": ["The joined cell has rearranged, moving an atom of Zn in CdZnTe₂ by 1.8 Å, and another search could end elsewhere.", "The crystals have begun to react or mix, and the values include that. These atoms have lost at least half of their shortest bonds to their own crystal, and are bonded to the other: 1 Zn of CdZnTe₂ (from Te to Si)."]}, "run_times": ["structure search with the learned potential PET-MAD and D3 (132 atoms): 334 s on 16 vCPUs (AMD EPYC).", "r²SCAN+rVV10 potentials and edges of a bulk crystal in our DFT code (4 atoms): 5 s on 16 vCPUs (AMD EPYC).", "HSE06 band edges of a bulk crystal in our DFT code (4 atoms): 8 s on 16 vCPUs (AMD EPYC).", "r²SCAN+rVV10 relaxation of a slab in our DFT code, 7 runs (60 to 132 atoms): 43 to 1,047 s each on 16 vCPUs (AMD EPYC, Intel Xeon).", "r²SCAN+rVV10 single point of a slab in our DFT code, 3 runs (132 atoms): 214 to 247 s each on 60 vCPUs (Intel Xeon).", "r²SCAN+rVV10 single point of a slab in our DFT code, 4 runs (60 to 72 atoms): 72 to 198 s each on 16 vCPUs (Intel Xeon)."]}